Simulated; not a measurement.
{"formula": "Fr3LaNb2O8", "space_group": "P-3m1", "property": "band gap", "method": {"name": "HSE06, without phonons or spin–orbit coupling, but for the values that name the coupling", "program": "dft"}, "notes": ["The change that spin–orbit coupling makes to the gap is from HSE06 made self-consistent with it.", "The remaining notes are on the crystal's structure and ground state.", "Nearly all the compounds of Fr from which the hull is built are copies of like elements' compounds, so a missing competing phase is likelier than usual."], "structure": {"cell": {"a": 6.509, "c": 8.586}, "sites": [["Fr", "1a", 0, 0, 0], ["Fr", "2d", "1/3", "2/3", 0.2817], ["La", "1b", 0, 0, 0.5], ["Nb", "2d", "1/3", "2/3", 0.7338], ["O", "2d", "1/3", "2/3", 0.9428], ["O", "6i", 0.1758, 0.8242, 0.6636]], "relaxed_in": "r²SCAN", "starting_structure": "a guess, made by putting other elements into another crystal's structure, with its cell estimated from like compounds, by learned potentials and a fit to DFT's volumes"}, "values": {"band_gap_eV": 5.64, "gap_type": "indirect", "valence_top_at": "M", "conduction_bottom_at": "Γ", "least_direct_gap_eV": 5.73, "least_direct_gap_at": "Γ", "band_gap_with_spin_orbit_eV": 5.64, "least_direct_gap_with_spin_orbit_eV": 5.68}, "ground_state": {"method": "r²SCAN", "program": "dft", "energy_above_hull_meV_per_atom": 6, "band_gap_eV": 4.83, "band_gap_with_spin_orbit_eV": 4.83, "magnetic_order": "none"}, "notes_on_the_results": {"on_the_method": {"known_error": "In our tests on 35 oxides of early transition metals to which it gave over 4 eV, HSE06's gap was always wider than the measured one, mostly an edge of absorption, by 1.0 eV on average."}}, "run_times": {"this_property": ["HSE06 single point with band energies, 2 runs (14 atoms, 18 k-points): 7 s (bands at 1 k-point) and 21 s (bands at 3 k-points) on 16 vCPUs.", "HSE06+SOC single point with band energies (14 atoms, 18 k-points, bands at 1 k-point): 6.0 min on 32 vCPUs (Intel Xeon).", "Together these used 3.3 vCPU-hours."]}}